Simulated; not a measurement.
{"material": "Fm-3m MgO(100) on Pa-3 PtAs₂(100)", "family": "junctions of semiconductors and insulators", "design": {"substrate": "PtAs2", "film": "MgO", "fit": 1}, "method": "One abrupt interface between two stoichiometric slabs in vacuum, at 0 K, with the film strained to the substrate. Indices are on the axes of each space group's standard setting. Each crystal was relaxed beforehand in r²SCAN+rVV10 in VASP. The learned potential PET-MAD ranked its faces and endings, and with D3 chose the arrangement, and but for magnetic metals and some other magnets set the film's thinning and inner displacements and each slab's far face, which DFT holds as they are. r²SCAN+rVV10 in our DFT code (PAW, 480 eV, dipole correction) relaxed up to 6 Å on each side of the interface, and the same atoms of each slab alone, for up to three pairs of endings. The values are those of the pair with the highest work of separation less the cost of its two cuts, which is the potential's less what the bare slabs gain in DFT. Band edges are those of the unstrained bulk crystals in HSE06, plus any spin–orbit shift, lined up by the atoms' potentials in each slab's middle, and followed to the interface along any field there. The spin–orbit shifts of PtAs₂ are from r²SCAN in VASP.", "check_against_measurements": {"summary": "The valence offsets were compared with published measurements on 103 pairs, whatever face was measured, and the conduction offsets on 40, many of them derived from measured gaps. They were 0.91 and 0.93 eV off (root mean square). Half of the valence offsets were within 0.38 eV, but 19 missed by over 1 eV, and the worst by 3.9 eV. Sorted afterwards, those with a face that is said to be made neutral by a partly filled plane, or with a warning of a field, did no better than predicting no change, and those with a gap of over 6 eV were about 1.2 eV off. The work and the dipole are unchecked. About a fifth of the library was added after this comparison: most of its magnets, ordered alloys and semimetals, every crystal of over 24 atoms, and those with Pr, Nd or a noble gas.", "properties": {"valence offset": {"bar": "missed, with a mean error in a change of 0.92 eV, against a bar of 0.35 and 1.76 for predicting no change", "least_change_taken_as_resolved": "0.95 eV"}, "conduction offset": {"bar": "missed, with a mean error in a change of 0.70 eV, against a bar of 0.35 and 1.42 for predicting no change", "least_change_taken_as_resolved": "0.95 eV"}}}, "known_limit": "Our DFT code often warns that a k-mesh, which is shifted off Γ, lacks the crystal's symmetry. For 107 bulk crystals with that warning, the HSE06 gaps were within 0.1 eV of VASP's. Its effect on the slabs is untested.", "warnings": ["Nothing tests how far the two crystals would react in time, or whether this interface could be grown. Other faces, endings or oxygen contents can give very different values."], "caution": "Some of these results are doubtful; see the notes after them.", "substrate": {"formula": "PtAs2", "space_group": "Pa-3", "lattice_lengths_A": [5.996, 5.996, 5.996], "face": "(100)", "cells_in_the_ending": 1, "outer_planes_before_relaxing": "As₂, Pt₂ at 0.7 Å, As₂ at 1.4 Å, As₂ at 3.0 Å", "on_the_relaxed_bare_face": "each element's outermost atom lies at a depth of 0.0 Å for As and 0.8 Å for Pt", "hse06_gap_eV": 0.64, "r2scan_rvv10_gap_without_spin_orbit_coupling_eV": 0.44, "spin_orbit_coupling_included": true, "bare_ionisation_energy_eV": 5.56, "bare_electron_affinity_eV": 4.92}, "film": {"formula": "MgO", "space_group": "Fm-3m", "lattice_lengths_A": [4.185, 4.185, 4.185], "face": "(100)", "cells_in_the_ending": 1, "outer_planes_before_relaxing": "MgO, MgO at 2.1 Å", "on_the_relaxed_bare_face": "each element's outermost atom lies at a depth of 0.0 Å for O and 0.0 Å for Mg", "note": "The lattice lengths are the unstrained crystal's, and the bare levels the strained film's.", "hse06_gap_eV": 6.69, "r2scan_rvv10_gap_without_spin_orbit_coupling_eV": 5.78, "spin_orbit_coupling_included": false, "bare_ionisation_energy_eV": 6.35, "bare_electron_affinity_eV": -0.35}, "fit": "4 cells of MgO(100) on 1 of PtAs₂(100), with [01-1] along [010], in 35.9 Å² and 120 atoms; the film is strained by +1.3% and +1.3% in the plane and −0.5% along its normal", "values": {"valence_offset_eV": -1.15, "conduction_offset_eV": 4.91, "work_of_separation_J_per_m2": 0.44, "shortest_distance_across_A": 2.97, "interface_dipole_eV": -0.36, "alignment": "straddling (type I), with the lower conduction edge in PtAs₂ and the higher valence edge in PtAs₂"}, "standard_errors": {}, "definitions": {"valence_offset_eV": "The film's valence edge less the substrate's.", "conduction_offset_eV": "The film's conduction edge less the substrate's.", "work_of_separation_J_per_m2": "The energy to part the interface into two relaxed slabs, with the film still strained.", "shortest_distance_across_A": "The shortest distance between an atom of the substrate and one of the film.", "interface_dipole_eV": "How far joining raises the film's levels against the substrate's, from where a common vacuum level puts them."}, "search": ["the learned potential PET-MAD, with D3's dispersion, relaxed 32 placings, and has a work of separation of 0.85 J/m² for this one", "PtAs₂ ends, before relaxing and in one cell of its face, in As₂, Pt₂ at 0.7 Å, As₂ at 1.4 Å, As₂ at 3.0 Å", "MgO ends, before relaxing and in one cell of its face, in MgO, MgO at 2.1 Å"], "other_endings": [], "bonding": "shortest distance across 2.97 Å (Mg–As, the film's atom first); contacts within 1.17 times their covalent radii and 0.7 Å of both atoms' shortest: Mg–As 5.6 per nm² at 2.97 Å", "structure": {"cell_A": [[5.996, 0.0, 0.0], [0.0, 5.996, 0.0], [0.0, 0.0, 56.0]], "symbols": "As As Pt Pt As As As As Pt Pt As As As As Pt Pt As As As As Pt Pt As As As As Pt Pt As As As As Pt Pt As As As As Pt Pt As As As As Pt Pt As As Mg O Mg O Mg O Mg O Mg O Mg O Mg O Mg O Mg O Mg O Mg O Mg O Mg O Mg O Mg O Mg O Mg O Mg O Mg O Mg O Mg O Mg O Mg O Mg O Mg O Mg O Mg O Mg O Mg O Mg O Mg O Mg O Mg O Mg O Mg O Mg O", "substrate_atoms": 48, "positions_from_the_learned_potential_A": [[3.76, 3.82, 7.13], [5.23, 0.82, 7.13], [5.93, 3.02, 7.91], [3.06, 0.02, 7.91], [2.29, 2.33, 8.37], [0.7, 5.33, 8.37], [3.7, 5.29, 10.13], [5.29, 2.29, 10.12], [0.01, 5.99, 10.77], [2.99, 2.99, 10.77], [2.29, 0.71, 11.46], [0.71, 3.7, 11.46], [3.7, 3.7, 13.07], [5.3, 0.7, 13.07], [0.0, 3.0, 13.77], [3.0, 0.0, 13.77], [2.3, 2.3, 14.47], [0.7, 5.3, 14.47], [3.7, 5.3, 16.07], [5.3, 2.3, 16.07], [0.0, 0.0, 16.77], [3.0, 3.0, 16.77], [2.3, 0.7, 17.47], [0.7, 3.7, 17.47], [3.7, 3.7, 19.07], [5.3, 0.7, 19.07], [0.0, 3.0, 19.77], [3.0, 0.0, 19.77], [2.3, 2.3, 20.46], [0.7, 5.3, 20.46], [3.7, 5.3, 22.07], [5.3, 2.3, 22.07], [0.0, 0.0, 22.76], [3.0, 3.0, 22.76], [2.3, 0.7, 23.46], [0.7, 3.7, 23.46], [3.7, 3.69, 25.08], [5.3, 0.69, 25.08], [5.99, 2.99, 25.76], [3.01, 5.98, 25.76], [2.29, 2.28, 26.43], [0.71, 5.28, 26.43], [3.71, 5.35, 28.15], [5.29, 2.36, 28.15], [0.05, 0.05, 28.62], [2.95, 3.05, 28.62], [2.26, 0.83, 29.42], [0.75, 3.83, 29.42], [3.0, 3.5, 48.85], [4.5, 2.0, 48.87], [4.5, 2.0, 46.78], [3.0, 3.5, 46.76], [0.0, 0.5, 44.69], [4.5, 2.0, 44.68], [4.5, 2.0, 42.61], [0.01, 3.5, 42.61], [3.0, 3.5, 40.53], [4.5, 2.0, 40.53], [4.5, 2.0, 38.44], [3.0, 0.5, 38.44], [3.01, 3.5, 36.34], [4.5, 2.0, 36.39], [4.5, 2.0, 34.25], [3.01, 3.5, 34.31], [2.99, 3.49, 32.16], [4.5, 2.0, 32.2], [0.0, 3.5, 48.85], [1.5, 2.0, 48.87], [1.5, 2.0, 46.78], [0.0, 3.5, 46.76], [3.0, 0.5, 44.69], [1.5, 2.0, 44.68], [1.51, 2.0, 42.61], [3.0, 3.5, 42.61], [0.01, 3.5, 40.53], [1.51, 2.0, 40.53], [1.51, 2.0, 38.44], [0.01, 0.5, 38.44], [0.0, 3.5, 36.34], [1.5, 2.0, 36.39], [1.5, 2.0, 34.26], [6.0, 3.5, 34.31], [0.0, 3.5, 32.16], [1.49, 2.0, 32.25], [3.0, 0.5, 48.85], [4.5, 5.0, 48.87], [4.5, 5.0, 46.78], [3.0, 0.5, 46.76], [0.0, 3.5, 44.69], [4.5, 5.0, 44.68], [4.5, 5.0, 42.61], [0.01, 0.5, 42.61], [3.0, 0.5, 40.53], [4.5, 5.0, 40.53], [4.5, 5.0, 38.44], [3.0, 3.5, 38.44], [3.01, 0.5, 36.34], [4.5, 5.0, 36.39], [4.5, 5.0, 34.25], [3.01, 0.5, 34.31], [3.0, 0.5, 32.16], [4.5, 5.0, 32.2], [0.0, 0.5, 48.85], [1.5, 5.0, 48.87], [1.5, 5.0, 46.78], [0.0, 0.5, 46.76], [3.0, 3.5, 44.69], [1.5, 5.0, 44.68], [1.51, 5.0, 42.61], [3.0, 0.5, 42.61], [0.01, 0.5, 40.53], [1.51, 5.0, 40.53], [1.51, 5.0, 38.44], [0.01, 3.5, 38.44], [0.0, 0.5, 36.34], [1.5, 5.0, 36.39], [1.5, 5.0, 34.26], [0.0, 0.5, 34.31], [0.01, 0.5, 32.16], [1.51, 5.0, 32.25]], "relaxed_positions_A": [[3.76, 3.82, 7.13], [5.23, 0.82, 7.13], [5.93, 3.02, 7.91], [3.06, 0.02, 7.91], [2.29, 2.33, 8.37], [0.7, 5.33, 8.37], [3.7, 5.29, 10.13], [5.29, 2.29, 10.12], [0.01, 5.99, 10.77], [2.99, 2.99, 10.77], [2.29, 0.71, 11.46], [0.71, 3.7, 11.46], [3.7, 3.7, 13.07], [5.3, 0.7, 13.07], [0.0, 3.0, 13.77], [3.0, 0.0, 13.77], [2.3, 2.3, 14.47], [0.7, 5.3, 14.47], [3.7, 5.3, 16.07], [5.3, 2.3, 16.07], [0.0, 0.0, 16.77], [3.0, 3.0, 16.77], [2.3, 0.7, 17.47], [0.7, 3.7, 17.47], [3.7, 3.7, 19.07], [5.3, 0.7, 19.07], [0.0, 3.0, 19.77], [3.0, 0.0, 19.77], [2.3, 2.3, 20.46], [0.7, 5.3, 20.46], [3.7, 5.3, 22.07], [5.3, 2.3, 22.07], [0.0, 0.0, 22.76], [3.0, 3.0, 22.76], [2.3, 0.7, 23.46], [0.7, 3.7, 23.46], [3.7, 3.68, 25.07], [5.29, 0.68, 25.07], [5.99, 2.98, 25.76], [3.01, 5.97, 25.76], [2.29, 2.25, 26.43], [0.7, 5.25, 26.43], [3.69, 5.41, 28.13], [5.3, 2.41, 28.13], [0.04, 0.1, 28.59], [2.95, 3.1, 28.59], [2.24, 0.91, 29.4], [0.76, 3.91, 29.4], [3.0, 3.54, 48.91], [4.5, 2.04, 48.93], [4.5, 2.04, 46.83], [3.0, 3.54, 46.82], [0.0, 0.54, 44.75], [4.5, 2.04, 44.74], [4.5, 2.04, 42.67], [0.0, 3.54, 42.67], [3.0, 3.54, 40.58], [4.5, 2.04, 40.58], [4.5, 2.04, 38.5], [3.0, 0.54, 38.5], [3.0, 3.54, 36.42], [4.5, 2.04, 36.42], [4.5, 2.05, 34.33], [3.01, 3.54, 34.34], [3.0, 3.55, 32.27], [4.5, 2.05, 32.22], [0.0, 3.54, 48.91], [1.5, 2.04, 48.93], [1.5, 2.04, 46.83], [0.0, 3.54, 46.82], [3.0, 0.54, 44.75], [1.5, 2.04, 44.74], [1.5, 2.04, 42.67], [3.0, 3.54, 42.67], [0.0, 3.54, 40.58], [1.5, 2.04, 40.58], [1.5, 2.04, 38.5], [0.0, 0.54, 38.5], [0.0, 3.54, 36.42], [1.5, 2.04, 36.42], [1.5, 2.05, 34.33], [6.0, 3.55, 34.33], [0.0, 3.55, 32.25], [1.49, 2.06, 32.25], [3.0, 0.54, 48.91], [4.5, 5.04, 48.93], [4.5, 5.04, 46.83], [3.0, 0.54, 46.82], [0.0, 3.54, 44.75], [4.5, 5.04, 44.74], [4.5, 5.04, 42.67], [0.0, 0.54, 42.67], [3.0, 0.54, 40.58], [4.5, 5.04, 40.58], [4.5, 5.04, 38.5], [3.0, 3.54, 38.5], [3.0, 0.54, 36.42], [4.5, 5.04, 36.42], [4.5, 5.04, 34.33], [3.01, 0.55, 34.33], [3.01, 0.55, 32.25], [4.5, 5.05, 32.22], [0.0, 0.54, 48.91], [1.5, 5.04, 48.93], [1.5, 5.04, 46.83], [0.0, 0.54, 46.82], [3.0, 3.54, 44.75], [1.5, 5.04, 44.74], [1.5, 5.04, 42.67], [3.0, 0.54, 42.67], [0.0, 0.54, 40.58], [1.5, 5.04, 40.58], [1.5, 5.04, 38.5], [0.0, 3.54, 38.5], [0.0, 0.54, 36.42], [1.5, 5.04, 36.42], [1.51, 5.04, 34.33], [0.0, 0.55, 34.34], [0.0, 0.55, 32.27], [1.52, 5.06, 32.25]], "largest_force_eV_per_A": 0.028}, "notes_on_the_results": {"warnings": ["Alone, the slab of PtAs₂ has states deep in its gap, as a face that isn't fully reconstructed does. Its bare levels, the dipole and the work may therefore be far from a real surface's, and so may the line-up where the crystals hardly bond.", "The joined cell has next to no gap in r²SCAN, so the offsets depend on how the states there are filled.", "The comparison with measurements had no search of the whole zone, and took every spin–orbit shift from r²SCAN, so it doesn't test how the edges of PtAs₂ are found here."]}, "run_times": ["structure search with the learned potential PET-MAD and D3 (120 atoms): 146 s on 16 vCPUs (Intel Xeon).", "r²SCAN+rVV10 potentials and edges of a bulk crystal in our DFT code, 2 runs (2 to 12 atoms): 6 s each on 16 vCPUs (AMD EPYC, Intel Xeon).", "HSE06 band edges of a bulk crystal in our DFT code, 2 runs (2 to 12 atoms): 4 to 10 s each on 16 vCPUs (AMD EPYC).", "r²SCAN+rVV10 relaxation of a slab in our DFT code, 3 runs (48 to 120 atoms): 83 to 1,013 s each on 16 vCPUs (Intel Xeon).", "r²SCAN+rVV10 single point of a slab in our DFT code, 3 runs (48 to 120 atoms): 37 to 254 s each on 16 vCPUs (Intel Xeon).", "HSE06 band edges of PtAs₂, at listed points and over the zone, in our DFT code (12 atoms): 17 s on 16 vCPUs (AMD EPYC).", "HSE06 band edges of MgO, at listed points and over the zone, in our DFT code (2 atoms): 10 s on 16 vCPUs (Intel Xeon)."]}